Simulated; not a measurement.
{"series": "Ordered monolayers: R–OH → RO* + H*; bare MgO(100); 3.79 molecules per nm²", "what_changes": "the tail", "about": "These values are gathered from the members' own records, and the series may have further members that aren't given here. A pair of members is compared in the methods that have both. The methods disagree on it if two put it in opposite orders, each by more than any stated margin, and it's otherwise too close to tell if one is within that margin. Signs are counted likewise. A percentage is null where the mean size is within the margin. Agreement between methods doesn't show that they're right.", "quantities": [{"quantity": "the energy of the equation, per molecule, in eV", "methods_and_checks": ["Plane-wave PAW DFT in VASP 6.6.1, at 0 K with no vibrations. rev-vdW-DF2 relaxed the structures, and r²SCAN+rVV10, optB88-vdW and BEEF-vdW are single points on those. These calculations missed our marks against measured monolayers, as their changes of work function are off by 69 to 87%, mostly too negative, and their energies are unchecked. A second, harder search of 55 random layers found a packing over 0.1 eV lower for 3 of them, by up to 0.3 eV (16%). It moved their changes of work function, which depend strongly on the packing, by about 0.14 eV (12%) on average, and by up to 1.6 eV."], "members": [{"member": "R = butyl", "note": "Protons moved as it relaxed. In each cell the molecules have given none to the face, where by the equation they give 1. The values are of the relaxed structure.", "rev-vdW-DF2": -0.98, "r²SCAN+rVV10": -1.06, "optB88-vdW": -1.17, "BEEF-vdW": -0.73}, {"member": "R = phenyl", "note": "Protons moved as it relaxed. In each cell the molecules have given 1 to the face, where by the equation they give 2. The values are of the relaxed structure.", "rev-vdW-DF2": -1.13, "r²SCAN+rVV10": -1.28, "optB88-vdW": -1.33, "BEEF-vdW": -0.81}, {"member": "R = octyl", "note": "Protons moved as it relaxed. In each cell the molecules have given none to the face, where by the equation they give 1. The values are of the relaxed structure.", "rev-vdW-DF2": -1.26, "r²SCAN+rVV10": -1.35, "optB88-vdW": -1.59, "BEEF-vdW": -0.96}, {"member": "R = 1H,1H,2H,2H-perfluorodecyl", "note": "Protons moved as it relaxed. In each cell the molecules have given none to the face, where by the equation they give 2. The values are of the relaxed structure.", "rev-vdW-DF2": -1.4, "r²SCAN+rVV10": -1.64, "optB88-vdW": -1.97, "BEEF-vdW": -1.44}, {"member": "R = dodecyl", "note": "Protons moved as it relaxed. In each cell the molecules have given none to the face, where by the equation they give 1. The values are of the relaxed structure.", "rev-vdW-DF2": -1.61, "r²SCAN+rVV10": -1.69, "optB88-vdW": -2.07, "BEEF-vdW": -1.26}, {"member": "R = octadecyl", "note": "Protons moved as it relaxed. In each cell the molecules have given none to the face, where by the equation they give 1. The values are of the relaxed structure.", "rev-vdW-DF2": -2.12, "r²SCAN+rVV10": -2.2, "optB88-vdW": -2.8, "BEEF-vdW": -1.67}], "agreement": {"margin": 0.1, "all methods": {"on_each_member's_sign": {"agree": 6, "disagree": 0}, "on_each_pair's_order": {"agree": 12, "disagree": 1, "too_close_to_tell": 2}}, "r²SCAN+rVV10 against rev-vdW-DF2": {"on_each_member's_sign": {"agree": 6, "disagree": 0}, "on_each_pair's_order": {"agree": 13, "disagree": 0, "too_close_to_tell": 2}, "mean_difference": -0.12, "mean_absolute_difference_as_percent_of_the_mean_size": 8.5, "mean_absolute_difference_in_changes_between_members_as_percent_of_their_mean_size": 14.0}, "optB88-vdW against rev-vdW-DF2": {"on_each_member's_sign": {"agree": 6, "disagree": 0}, "on_each_pair's_order": {"agree": 14, "disagree": 0, "too_close_to_tell": 1}, "mean_difference": -0.405, "mean_absolute_difference_as_percent_of_the_mean_size": 28.6, "mean_absolute_difference_in_changes_between_members_as_percent_of_their_mean_size": 50.7}, "BEEF-vdW against rev-vdW-DF2": {"on_each_member's_sign": {"agree": 6, "disagree": 0}, "on_each_pair's_order": {"agree": 13, "disagree": 1, "too_close_to_tell": 1}, "mean_difference": 0.272, "mean_absolute_difference_as_percent_of_the_mean_size": 20.1, "mean_absolute_difference_in_changes_between_members_as_percent_of_their_mean_size": 38.0}}}, {"quantity": "the change of work function, in eV", "methods_and_checks": ["Plane-wave PAW DFT in VASP 6.6.1, at 0 K with no vibrations. rev-vdW-DF2 relaxed the structures, and r²SCAN+rVV10, optB88-vdW and BEEF-vdW are single points on those. These calculations missed our marks against measured monolayers, as their changes of work function are off by 69 to 87%, mostly too negative, and their energies are unchecked. A second, harder search of 55 random layers found a packing over 0.1 eV lower for 3 of them, by up to 0.3 eV (16%). It moved their changes of work function, which depend strongly on the packing, by about 0.14 eV (12%) on average, and by up to 1.6 eV."], "members": [{"member": "R = butyl", "note": "Protons moved as it relaxed. In each cell the molecules have given none to the face, where by the equation they give 1. The values are of the relaxed structure.", "rev-vdW-DF2": -0.37, "r²SCAN+rVV10": -0.35, "optB88-vdW": -0.38, "BEEF-vdW": -0.36}, {"member": "R = phenyl", "note": "Protons moved as it relaxed. In each cell the molecules have given 1 to the face, where by the equation they give 2. The values are of the relaxed structure.", "rev-vdW-DF2": 0.68, "r²SCAN+rVV10": 0.75, "optB88-vdW": 0.69, "BEEF-vdW": 0.77}, {"member": "R = octyl", "note": "Protons moved as it relaxed. In each cell the molecules have given none to the face, where by the equation they give 1. The values are of the relaxed structure.", "rev-vdW-DF2": -0.49, "r²SCAN+rVV10": -0.46, "optB88-vdW": -0.5, "BEEF-vdW": -0.48}, {"member": "R = 1H,1H,2H,2H-perfluorodecyl", "note": "Protons moved as it relaxed. In each cell the molecules have given none to the face, where by the equation they give 2. The values are of the relaxed structure.", "rev-vdW-DF2": 1.22, "r²SCAN+rVV10": 1.26, "optB88-vdW": 1.21, "BEEF-vdW": 1.25}, {"member": "R = dodecyl", "note": "Protons moved as it relaxed. In each cell the molecules have given none to the face, where by the equation they give 1. The values are of the relaxed structure.", "rev-vdW-DF2": -0.5, "r²SCAN+rVV10": -0.48, "optB88-vdW": -0.51, "BEEF-vdW": -0.5}, {"member": "R = octadecyl", "note": "Protons moved as it relaxed. In each cell the molecules have given none to the face, where by the equation they give 1. The values are of the relaxed structure.", "rev-vdW-DF2": -0.48, "r²SCAN+rVV10": -0.46, "optB88-vdW": -0.49, "BEEF-vdW": -0.48}], "agreement": {"margin": 0.3, "all methods": {"on_each_member's_sign": {"agree": 6, "disagree": 0}, "on_each_pair's_order": {"agree": 9, "disagree": 0, "too_close_to_tell": 6}}, "r²SCAN+rVV10 against rev-vdW-DF2": {"on_each_member's_sign": {"agree": 6, "disagree": 0}, "on_each_pair's_order": {"agree": 9, "disagree": 0, "too_close_to_tell": 6}, "mean_difference": 0.0333, "mean_absolute_difference_as_percent_of_the_mean_size": 5.3, "mean_absolute_difference_in_changes_between_members_as_percent_of_their_mean_size": 2.6}, "optB88-vdW against rev-vdW-DF2": {"on_each_member's_sign": {"agree": 6, "disagree": 0}, "on_each_pair's_order": {"agree": 9, "disagree": 0, "too_close_to_tell": 6}, "mean_difference": -0.00667, "mean_absolute_difference_as_percent_of_the_mean_size": 1.6, "mean_absolute_difference_in_changes_between_members_as_percent_of_their_mean_size": 0.8}, "BEEF-vdW against rev-vdW-DF2": {"on_each_member's_sign": {"agree": 6, "disagree": 0}, "on_each_pair's_order": {"agree": 9, "disagree": 0, "too_close_to_tell": 6}, "mean_difference": 0.0233, "mean_absolute_difference_as_percent_of_the_mean_size": 3.7, "mean_absolute_difference_in_changes_between_members_as_percent_of_their_mean_size": 4.4}}}]}